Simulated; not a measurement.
{"series": "Pd in conducting carbides, between the sites", "what_changes": "the host", "about": "These values are gathered from the members' own records, and the series may have further members that aren't given here. A pair of members is compared in the methods that have both. The methods disagree on it if two put it in opposite orders, each by more than any stated margin, and it's otherwise too close to tell if one is within that margin. Signs are counted likewise. A percentage is null where the mean size is within the margin. Agreement between methods doesn't show that they're right.", "quantities": [{"quantity": "the solution energy from the guest's element, in eV", "methods_and_checks": ["Calculated in the DFT code at 0 K, at r²SCAN's structures, which began from a learned potential's search. The other methods are single points. These solution energies haven't been checked against measurements."], "members": [{"member": "TiC", "note": "In its lowest form the guest has taken a host atom's site, and pushed that atom out.", "r²SCAN": 6.58, "PBEsol": 6.4, "RPBE": 6.17, "optB86b-vdW": 6.51}, {"member": "Ti₂AlC", "r²SCAN": -0.26, "PBEsol": -0.18, "RPBE": -0.17, "optB86b-vdW": -0.18}, {"member": "Ti₃SiC₂", "r²SCAN": 0.38, "PBEsol": 0.51, "RPBE": 0.48, "optB86b-vdW": 0.62}, {"member": "V₂AlC", "r²SCAN": 2.06, "PBEsol": 2.02, "RPBE": 1.91, "optB86b-vdW": 1.94}, {"member": "ZrC", "note": "In its lowest form the guest has taken a host atom's site, and pushed that atom out.", "r²SCAN": 5.92, "PBEsol": 5.74, "RPBE": 5.67, "optB86b-vdW": 5.91}, {"member": "NbC", "note": "In its lowest form the guest has taken a host atom's site, and pushed that atom out. Its own record lists a doubt.", "r²SCAN": 7.06, "PBEsol": 6.82, "RPBE": 6.78, "optB86b-vdW": 6.93}, {"member": "Mo₂C", "r²SCAN": 5.27, "PBEsol": 5.34, "RPBE": 5.29, "optB86b-vdW": 5.18}, {"member": "hexagonal MoC", "note": "In its lowest form the guest has taken a host atom's site, and pushed that atom out.", "r²SCAN": 9.56, "PBEsol": 9.31, "RPBE": 9.25, "optB86b-vdW": 9.33}, {"member": "HfC", "note": "In its lowest form the guest has taken a host atom's site, and pushed that atom out.", "r²SCAN": 7.11, "PBEsol": 6.78, "RPBE": 6.71, "optB86b-vdW": 6.94}, {"member": "TaC", "note": "In its lowest form the guest has taken a host atom's site, and pushed that atom out.", "r²SCAN": 8.61, "PBEsol": 8.39, "RPBE": 8.29, "optB86b-vdW": 8.38}, {"member": "Ta₂AlC", "r²SCAN": 0.31, "PBEsol": 0.27, "RPBE": 0.37, "optB86b-vdW": 0.31}, {"member": "Ta₂C", "r²SCAN": 5.88, "PBEsol": 5.39, "RPBE": 5.54, "optB86b-vdW": 5.44}, {"member": "WC", "r²SCAN": 11.58, "PBEsol": 11.22, "RPBE": 11.17, "optB86b-vdW": 11.29}, {"member": "W₂C", "r²SCAN": 4.18, "PBEsol": 4.16, "RPBE": 4.28, "optB86b-vdW": 3.99}], "agreement": {"margin": 0.05, "all methods": {"on_each_member's_sign": {"agree": 14, "disagree": 0}, "on_each_pair's_order": {"agree": 88, "disagree": 0, "too_close_to_tell": 3}}, "PBEsol against r²SCAN": {"on_each_member's_sign": {"agree": 14, "disagree": 0}, "on_each_pair's_order": {"agree": 88, "disagree": 0, "too_close_to_tell": 3}, "mean_difference": -0.148, "mean_absolute_difference_as_percent_of_the_mean_size": 3.5, "mean_absolute_difference_in_changes_between_members_as_percent_of_their_mean_size": 5.1}, "RPBE against r²SCAN": {"on_each_member's_sign": {"agree": 14, "disagree": 0}, "on_each_pair's_order": {"agree": 89, "disagree": 0, "too_close_to_tell": 2}, "mean_difference": -0.179, "mean_absolute_difference_as_percent_of_the_mean_size": 4.3, "mean_absolute_difference_in_changes_between_members_as_percent_of_their_mean_size": 5.6}, "optB86b-vdW against r²SCAN": {"on_each_member's_sign": {"agree": 14, "disagree": 0}, "on_each_pair's_order": {"agree": 89, "disagree": 0, "too_close_to_tell": 2}, "mean_difference": -0.118, "mean_absolute_difference_as_percent_of_the_mean_size": 3.1, "mean_absolute_difference_in_changes_between_members_as_percent_of_their_mean_size": 4.5}}}, {"quantity": "the migration barrier as an interstitial, along the easiest direction, in eV", "methods_and_checks": ["Calculated in the DFT code at 0 K, at r²SCAN's structures, which began from a learned potential's search. The other methods are single points. Interstitials' barriers in compounds haven't been checked against measurements."], "members": [{"member": "TiC", "note": "In its lowest form the guest has taken a host atom's site, and pushed that atom out.", "r²SCAN": 2.94, "PBEsol": 3.11, "RPBE": 2.92, "optB86b-vdW": 2.94}, {"member": "Ti₂AlC", "r²SCAN": 0.49, "PBEsol": 0.47, "RPBE": 0.44, "optB86b-vdW": 0.45}, {"member": "Ti₃SiC₂", "r²SCAN": 0.2, "PBEsol": 0.2, "RPBE": 0.17, "optB86b-vdW": 0.18}, {"member": "V₂AlC", "r²SCAN": 0.47, "PBEsol": 0.44, "RPBE": 0.41, "optB86b-vdW": 0.41}, {"member": "ZrC", "note": "In its lowest form the guest has taken a host atom's site, and pushed that atom out.", "r²SCAN": 2.0, "PBEsol": 2.3, "RPBE": 2.12, "optB86b-vdW": 2.1}, {"member": "NbC", "note": "In its lowest form the guest has taken a host atom's site, and pushed that atom out. Its own record lists a doubt.", "r²SCAN": 2.48, "PBEsol": 3.02, "RPBE": 2.68, "optB86b-vdW": 2.76}, {"member": "Mo₂C", "r²SCAN": 0.9, "PBEsol": 0.87, "RPBE": 0.85, "optB86b-vdW": 0.83}, {"member": "hexagonal MoC", "note": "In its lowest form the guest has taken a host atom's site, and pushed that atom out.", "r²SCAN": 1.71, "PBEsol": 1.72, "RPBE": 1.6, "optB86b-vdW": 1.66}, {"member": "HfC", "note": "In its lowest form the guest has taken a host atom's site, and pushed that atom out.", "r²SCAN": 1.98, "PBEsol": 2.38, "RPBE": 2.1, "optB86b-vdW": 2.15}, {"member": "TaC", "note": "In its lowest form the guest has taken a host atom's site, and pushed that atom out.", "r²SCAN": 2.15, "PBEsol": 2.52, "RPBE": 2.27, "optB86b-vdW": 2.37}, {"member": "Ta₂AlC", "r²SCAN": 0.67, "PBEsol": 0.66, "RPBE": 0.58, "optB86b-vdW": 0.62}, {"member": "Ta₂C", "r²SCAN": 3.38, "PBEsol": 3.71, "RPBE": 3.34, "optB86b-vdW": 3.57}, {"member": "WC", "r²SCAN": 1.83, "PBEsol": 1.65, "RPBE": 1.62, "optB86b-vdW": 1.62}, {"member": "W₂C", "r²SCAN": 1.74, "PBEsol": 1.71, "RPBE": 1.61, "optB86b-vdW": 1.69}], "agreement": {"margin": 0.05, "all methods": {"on_each_member's_sign": {"agree": 14, "disagree": 0}, "on_each_pair's_order": {"agree": 86, "disagree": 2, "too_close_to_tell": 3}}, "PBEsol against r²SCAN": {"on_each_member's_sign": {"agree": 14, "disagree": 0}, "on_each_pair's_order": {"agree": 86, "disagree": 2, "too_close_to_tell": 3}, "mean_difference": 0.13, "mean_absolute_difference_as_percent_of_the_mean_size": 10.5, "mean_absolute_difference_in_changes_between_members_as_percent_of_their_mean_size": 21.7}, "RPBE against r²SCAN": {"on_each_member's_sign": {"agree": 14, "disagree": 0}, "on_each_pair's_order": {"agree": 86, "disagree": 0, "too_close_to_tell": 5}, "mean_difference": -0.0164, "mean_absolute_difference_as_percent_of_the_mean_size": 5.9, "mean_absolute_difference_in_changes_between_members_as_percent_of_their_mean_size": 11.5}, "optB86b-vdW against r²SCAN": {"on_each_member's_sign": {"agree": 14, "disagree": 0}, "on_each_pair's_order": {"agree": 86, "disagree": 1, "too_close_to_tell": 4}, "mean_difference": 0.0293, "mean_absolute_difference_as_percent_of_the_mean_size": 6.6, "mean_absolute_difference_in_changes_between_members_as_percent_of_their_mean_size": 13.8}}}]}